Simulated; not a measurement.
{"series": "Solutes and the host's own atoms diffusing along the coincidence interface of Ir(111) with Ta-terminated WC-type TaN(0001)", "what_changes": "the moving element", "about": "These values are gathered from the members' own records, and the series may have further members that aren't given here. A pair of members is compared in the methods that have both. The methods disagree on it if two put it in opposite orders, each by more than any stated margin, and it's otherwise too close to tell if one is within that margin. Signs are counted likewise. A percentage is null where the mean size is within the margin. Agreement between methods doesn't show that they're right.", "quantities": [{"quantity": "activation energy in the easiest direction, in eV", "methods_and_checks": [{"for": ["H", "B", "C", "N", "O", "F", "Mg", "Al", "Si", "P", "S", "Cl", "Ti", "Ni", "Cu", "Zn", "Mo", "Ru", "Sn", "Ta", "W", "Ir's own atoms", "Th"], "about": "r²SCAN forms and saddles in the DFT code, from a learned potential's search, with the other methods as single points on those structures, scaled to their own lattices. They're at 0 K, with one defect in a small periodic cell. Each activation energy counts from the lowest state in its own cell, so an interface that binds the mover can have a higher one than the crystal and still carry more. H, B, C, N and O were made to travel only as interstitials. Guests weren't tried inside the liner or cap. This sort missed its lab check, of activation energies along wires' interfaces. Differences between liners or caps were off by 0.39 eV, or 128% of their measured size. Real liners and caps are often amorphous, and ours are crystals."}, {"for": ["Mn", "Co"], "about": "r²SCAN forms and saddles in the DFT code, from a learned potential's search, with the other methods as single points on those structures, scaled to their own lattices. They're at 0 K, with one defect in a small periodic cell. Each activation energy counts from the lowest state in its own cell, so an interface that binds the mover can have a higher one than the crystal and still carry more. H, B, C, N and O were made to travel only as interstitials. Guests weren't tried inside the liner or cap. This sort missed its lab check, of activation energies along wires' interfaces. Differences between liners or caps were off by 0.39 eV, or 128% of their measured size. Real liners and caps are often amorphous, and ours are crystals."}], "members": [{"member": "H", "r²SCAN": 1.25, "PBEsol": 1.16, "RPBE": 1.14}, {"member": "B", "r²SCAN": 2.37, "PBEsol": 2.42, "RPBE": 2.16}, {"member": "C", "r²SCAN": 2.75, "PBEsol": 2.69, "RPBE": 2.48}, {"member": "N", "r²SCAN": 1.86, "PBEsol": 1.85, "RPBE": 1.64}, {"member": "O", "r²SCAN": 2.82, "PBEsol": 2.69, "RPBE": 2.6}, {"member": "F", "note": "For F in place of Ir, with one Ir vacancy, at the interface: the host can rebuild around it into a structure that is 1.95 eV lower in r²SCAN, at the relaxations' settings. That was set aside, so its forms here are only metastable, and a route through rebuilt ones might have a lower top.", "r²SCAN": 3.75, "PBEsol": 3.54, "RPBE": 3.46}, {"member": "Mg", "r²SCAN": 3.54, "PBEsol": 3.8, "RPBE": 3.28}, {"member": "Al", "r²SCAN": 3.5, "PBEsol": 3.78, "RPBE": 3.27}, {"member": "Si", "note": "For Si in place of Ir, with one Ir vacancy, at the interface: in this narrow cell it can travel through its periodic image, by a closed row of displaced atoms or by leaving a part of itself behind, which is no lone defect's route. Such forms, and the hops whose proposed paths do so, were set aside. For Si in place of Ir, with one Ir vacancy, at the interface: the host can rebuild around it into a structure that is 1.17 eV lower in r²SCAN, at the relaxations' settings. That was set aside, so its forms here are only metastable, and a route through rebuilt ones might have a lower top.", "r²SCAN": 2.56, "PBEsol": 2.94, "RPBE": 2.43}, {"member": "P", "r²SCAN": 2.13, "PBEsol": 2.58, "RPBE": 2.0}, {"member": "S", "note": "For S in place of Ir, with one Ir vacancy, at the interface: in this narrow cell it can travel through its periodic image, by a closed row of displaced atoms or by leaving a part of itself behind, which is no lone defect's route. Such forms, and the hops whose proposed paths do so, were set aside. For S as an interstitial, or on a site beside an interstitial Ir atom, at the interface: at its highest point in either direction the two sides have sheared by 0.4 Å, which one defect couldn't do to a wide interface, so that barrier may depend on the cell's width.", "r²SCAN": 2.9, "PBEsol": 2.99, "RPBE": 2.62}, {"member": "Cl", "note": "For Cl in place of Ir, with one Ir vacancy, at the interface: in this narrow cell it can travel through its periodic image, by a closed row of displaced atoms or by leaving a part of itself behind, which is no lone defect's route. Such forms, and the hops whose proposed paths do so, were set aside. For Cl in place of Ir, with one Ir vacancy, at the interface: the host can rebuild around it into a structure that is 1.27 eV lower in r²SCAN, at the relaxations' settings. That was set aside, so its forms here are only metastable, and a route through rebuilt ones might have a lower top.", "r²SCAN": 3.25, "PBEsol": 3.35, "RPBE": 2.98}, {"member": "Ti", "r²SCAN": 3.58, "PBEsol": 3.89, "RPBE": 3.33}, {"member": "Mn", "note": "For Mn in place of Ir, with one Ir vacancy, at the interface: the host can rebuild around it into a structure that is 1.27 eV lower in r²SCAN, at the relaxations' settings. That was set aside, so its forms here are only metastable, and a route through rebuilt ones might have a lower top.", "r²SCAN": 3.46, "PBEsol": 3.82, "RPBE": 3.22}, {"member": "Co", "note": "For Co in place of Ir, with one Ir vacancy, at the interface: the host can rebuild around it into a structure that is 1.27 eV lower in r²SCAN, at the relaxations' settings. That was set aside, so its forms here are only metastable, and a route through rebuilt ones might have a lower top.", "r²SCAN": 3.47, "PBEsol": 3.66, "RPBE": 3.21}, {"member": "Ni", "r²SCAN": 3.23, "PBEsol": 3.57, "RPBE": 3.0}, {"member": "Cu", "r²SCAN": 3.26, "PBEsol": 3.45, "RPBE": 3.04}, {"member": "Zn", "r²SCAN": 3.47, "PBEsol": 3.74, "RPBE": 3.19}, {"member": "Mo", "note": "For Mo in place of Ir, with one Ir vacancy, at the interface: the host can rebuild around it into a structure that is 1.27 eV lower in r²SCAN, at the relaxations' settings. That was set aside, so its forms here are only metastable, and a route through rebuilt ones might have a lower top.", "r²SCAN": 4.16, "PBEsol": 4.48, "RPBE": 3.91}, {"member": "Ru", "note": "For Ru in place of Ir, with one Ir vacancy, at the interface: the host can rebuild around it into a structure that is 1.39 eV lower in r²SCAN, at the relaxations' settings. That was set aside, so its forms here are only metastable, and a route through rebuilt ones might have a lower top.", "r²SCAN": 3.51, "PBEsol": 3.86, "RPBE": 3.29}, {"member": "Sn", "r²SCAN": 3.34, "PBEsol": 3.7, "RPBE": 3.14}, {"member": "Ta", "r²SCAN": 3.85, "PBEsol": 4.21, "RPBE": 3.62}, {"member": "W", "note": "For W in place of Ir, with one Ir vacancy, at the interface: the host can rebuild around it into a structure that is 1.31 eV lower in r²SCAN, at the relaxations' settings. That was set aside, so its forms here are only metastable, and a route through rebuilt ones might have a lower top.", "r²SCAN": 4.21, "PBEsol": 4.5, "RPBE": 3.92}, {"member": "Ir's own atoms", "r²SCAN": 3.0, "PBEsol": 3.31, "RPBE": 2.8}, {"member": "Th", "r²SCAN": 2.66, "PBEsol": 2.95, "RPBE": 2.51}], "agreement": {"margin": 0.05, "PBEsol against r²SCAN": {"on_each_member's_sign": {"agree": 25, "disagree": 0}, "on_each_pair's_order": {"agree": 260, "disagree": 13, "too_close_to_tell": 27}, "mean_difference": 0.202, "mean_absolute_difference_as_percent_of_the_mean_size": 7.8, "mean_absolute_difference_in_changes_between_members_as_percent_of_their_mean_size": 26.0}, "RPBE against r²SCAN": {"on_each_member's_sign": {"agree": 25, "disagree": 0}, "on_each_pair's_order": {"agree": 278, "disagree": 0, "too_close_to_tell": 22}, "mean_difference": -0.226, "mean_absolute_difference_as_percent_of_the_mean_size": 7.2, "mean_absolute_difference_in_changes_between_members_as_percent_of_their_mean_size": 7.2}}}, {"quantity": "segregation energy of the lowest state, in eV (negative where it's bound)", "methods_and_checks": [{"for": ["H", "B", "C", "N", "O", "F", "Mg", "Al", "Si", "P", "S", "Cl", "Ti", "Ni", "Cu", "Zn", "Mo", "Ru", "Sn", "Ta", "W", "Th"], "about": "r²SCAN forms and saddles in the DFT code, from a learned potential's search, with the other methods as single points on those structures, scaled to their own lattices. They're at 0 K, with one defect in a small periodic cell. Each activation energy counts from the lowest state in its own cell, so an interface that binds the mover can have a higher one than the crystal and still carry more. H, B, C, N and O were made to travel only as interstitials. Guests weren't tried inside the liner or cap. This sort missed its lab check, of activation energies along wires' interfaces. Differences between liners or caps were off by 0.39 eV, or 128% of their measured size. Real liners and caps are often amorphous, and ours are crystals."}, {"for": ["Mn", "Co"], "about": "r²SCAN forms and saddles in the DFT code, from a learned potential's search, with the other methods as single points on those structures, scaled to their own lattices. They're at 0 K, with one defect in a small periodic cell. Each activation energy counts from the lowest state in its own cell, so an interface that binds the mover can have a higher one than the crystal and still carry more. H, B, C, N and O were made to travel only as interstitials. Guests weren't tried inside the liner or cap. This sort missed its lab check, of activation energies along wires' interfaces. Differences between liners or caps were off by 0.39 eV, or 128% of their measured size. Real liners and caps are often amorphous, and ours are crystals."}], "members": [{"member": "H", "r²SCAN": -1.33, "PBEsol": -1.12, "RPBE": -1.16}, {"member": "B", "r²SCAN": -1.01, "PBEsol": -1.05, "RPBE": -0.9}, {"member": "C", "r²SCAN": -2.22, "PBEsol": -2.1, "RPBE": -1.93}, {"member": "N", "r²SCAN": -3.09, "PBEsol": -3.09, "RPBE": -2.84}, {"member": "O", "r²SCAN": -4.53, "PBEsol": -4.56, "RPBE": -4.26}, {"member": "F", "note": "For F in place of Ir, with one Ir vacancy, at the interface: the host can rebuild around it into a structure that is 1.95 eV lower in r²SCAN, at the relaxations' settings. That was set aside, so its forms here are only metastable, and a route through rebuilt ones might have a lower top.", "r²SCAN": -4.25, "PBEsol": -4.11, "RPBE": -3.83}, {"member": "Mg", "r²SCAN": -0.19, "PBEsol": -0.2, "RPBE": -0.2}, {"member": "Al", "r²SCAN": -0.07, "PBEsol": -0.09, "RPBE": -0.08}, {"member": "Si", "note": "For Si in place of Ir, with one Ir vacancy, at the interface: in this narrow cell it can travel through its periodic image, by a closed row of displaced atoms or by leaving a part of itself behind, which is no lone defect's route. Such forms, and the hops whose proposed paths do so, were set aside. For Si in place of Ir, with one Ir vacancy, at the interface: the host can rebuild around it into a structure that is 1.17 eV lower in r²SCAN, at the relaxations' settings. That was set aside, so its forms here are only metastable, and a route through rebuilt ones might have a lower top.", "r²SCAN": -0.16, "PBEsol": -0.15, "RPBE": -0.18}, {"member": "P", "r²SCAN": -1.22, "PBEsol": -1.15, "RPBE": -1.1}, {"member": "S", "note": "For S in place of Ir, with one Ir vacancy, at the interface: in this narrow cell it can travel through its periodic image, by a closed row of displaced atoms or by leaving a part of itself behind, which is no lone defect's route. Such forms, and the hops whose proposed paths do so, were set aside. For S as an interstitial, or on a site beside an interstitial Ir atom, at the interface: at its highest point in either direction the two sides have sheared by 0.4 Å, which one defect couldn't do to a wide interface, so that barrier may depend on the cell's width.", "r²SCAN": -1.53, "PBEsol": -1.28, "RPBE": -1.28}, {"member": "Cl", "note": "For Cl in place of Ir, with one Ir vacancy, at the interface: in this narrow cell it can travel through its periodic image, by a closed row of displaced atoms or by leaving a part of itself behind, which is no lone defect's route. Such forms, and the hops whose proposed paths do so, were set aside. For Cl in place of Ir, with one Ir vacancy, at the interface: the host can rebuild around it into a structure that is 1.27 eV lower in r²SCAN, at the relaxations' settings. That was set aside, so its forms here are only metastable, and a route through rebuilt ones might have a lower top.", "r²SCAN": -1.99, "PBEsol": -1.96, "RPBE": -1.85}, {"member": "Ti", "r²SCAN": 0.13, "PBEsol": 0.11, "RPBE": 0.12}, {"member": "Mn", "note": "For Mn in place of Ir, with one Ir vacancy, at the interface: the host can rebuild around it into a structure that is 1.27 eV lower in r²SCAN, at the relaxations' settings. That was set aside, so its forms here are only metastable, and a route through rebuilt ones might have a lower top.", "r²SCAN": -0.07, "PBEsol": 0.03, "RPBE": -0.01}, {"member": "Co", "note": "For Co in place of Ir, with one Ir vacancy, at the interface: the host can rebuild around it into a structure that is 1.27 eV lower in r²SCAN, at the relaxations' settings. That was set aside, so its forms here are only metastable, and a route through rebuilt ones might have a lower top.", "r²SCAN": -0.1, "PBEsol": -0.14, "RPBE": -0.12}, {"member": "Ni", "r²SCAN": -0.31, "PBEsol": -0.38, "RPBE": -0.28}, {"member": "Cu", "r²SCAN": -0.28, "PBEsol": -0.26, "RPBE": -0.27}, {"member": "Zn", "r²SCAN": -0.26, "PBEsol": -0.25, "RPBE": -0.25}, {"member": "Mo", "note": "For Mo in place of Ir, with one Ir vacancy, at the interface: the host can rebuild around it into a structure that is 1.27 eV lower in r²SCAN, at the relaxations' settings. That was set aside, so its forms here are only metastable, and a route through rebuilt ones might have a lower top.", "r²SCAN": 0.14, "PBEsol": 0.12, "RPBE": 0.13}, {"member": "Ru", "note": "For Ru in place of Ir, with one Ir vacancy, at the interface: the host can rebuild around it into a structure that is 1.39 eV lower in r²SCAN, at the relaxations' settings. That was set aside, so its forms here are only metastable, and a route through rebuilt ones might have a lower top. For Ru in place of Ir, with one Ir vacancy, in the perfect crystal: the final single point at its highest point in any direction is magnetic, which lowers it by 0.11 eV in r²SCAN, and it wasn't relaxed in that state.", "r²SCAN": 0.05, "PBEsol": 0.04, "RPBE": 0.05}, {"member": "Sn", "r²SCAN": -0.41, "PBEsol": -0.43, "RPBE": -0.42}, {"member": "Ta", "r²SCAN": 0.13, "PBEsol": 0.09, "RPBE": 0.11}, {"member": "W", "note": "For W in place of Ir, with one Ir vacancy, at the interface: the host can rebuild around it into a structure that is 1.31 eV lower in r²SCAN, at the relaxations' settings. That was set aside, so its forms here are only metastable, and a route through rebuilt ones might have a lower top.", "r²SCAN": 0.16, "PBEsol": 0.13, "RPBE": 0.14}, {"member": "Th", "r²SCAN": -0.67, "PBEsol": -0.68, "RPBE": -0.63}], "agreement": {"margin": 0.05, "PBEsol against r²SCAN": {"on_each_member's_sign": {"agree": 22, "disagree": 0, "too_close_to_tell": 2}, "on_each_pair's_order": {"agree": 257, "disagree": 0, "too_close_to_tell": 19}, "mean_difference": 0.025, "mean_absolute_difference_as_percent_of_the_mean_size": 5.4, "mean_absolute_difference_in_changes_between_members_as_percent_of_their_mean_size": 6.1}, "RPBE against r²SCAN": {"on_each_member's_sign": {"agree": 22, "disagree": 0, "too_close_to_tell": 2}, "on_each_pair's_order": {"agree": 262, "disagree": 0, "too_close_to_tell": 14}, "mean_difference": 0.085, "mean_absolute_difference_as_percent_of_the_mean_size": 9.5, "mean_absolute_difference_in_changes_between_members_as_percent_of_their_mean_size": 9.7}}}, {"quantity": "activation energy in the easiest direction less the perfect crystal's, in eV", "methods_and_checks": [{"for": ["H", "B", "C", "N", "O", "F", "Mg", "Al", "Si", "P", "S", "Cl", "Ti", "Ni", "Cu", "Zn", "Mo", "Ru", "Sn", "Ta", "W", "Ir's own atoms", "Th"], "about": "r²SCAN forms and saddles in the DFT code, from a learned potential's search, with the other methods as single points on those structures, scaled to their own lattices. They're at 0 K, with one defect in a small periodic cell. Each activation energy counts from the lowest state in its own cell, so an interface that binds the mover can have a higher one than the crystal and still carry more. H, B, C, N and O were made to travel only as interstitials. Guests weren't tried inside the liner or cap. This sort missed its lab check, of activation energies along wires' interfaces. Differences between liners or caps were off by 0.39 eV, or 128% of their measured size. Real liners and caps are often amorphous, and ours are crystals."}, {"for": ["Mn", "Co"], "about": "r²SCAN forms and saddles in the DFT code, from a learned potential's search, with the other methods as single points on those structures, scaled to their own lattices. They're at 0 K, with one defect in a small periodic cell. Each activation energy counts from the lowest state in its own cell, so an interface that binds the mover can have a higher one than the crystal and still carry more. H, B, C, N and O were made to travel only as interstitials. Guests weren't tried inside the liner or cap. This sort missed its lab check, of activation energies along wires' interfaces. Differences between liners or caps were off by 0.39 eV, or 128% of their measured size. Real liners and caps are often amorphous, and ours are crystals."}], "members": [{"member": "H", "r²SCAN": 0.94, "PBEsol": 0.74, "RPBE": 0.83}, {"member": "B", "r²SCAN": -0.03, "PBEsol": -0.08, "RPBE": -0.1}, {"member": "C", "r²SCAN": 1.2, "PBEsol": 0.96, "RPBE": 0.99}, {"member": "N", "r²SCAN": -0.4, "PBEsol": -0.25, "RPBE": -0.36}, {"member": "O", "r²SCAN": -0.04, "PBEsol": 0.04, "RPBE": -0.03}, {"member": "F", "note": "For F in place of Ir, with one Ir vacancy, at the interface: the host can rebuild around it into a structure that is 1.95 eV lower in r²SCAN, at the relaxations' settings. That was set aside, so its forms here are only metastable, and a route through rebuilt ones might have a lower top.", "r²SCAN": 0.82, "PBEsol": 0.27, "RPBE": 0.65}, {"member": "Mg", "r²SCAN": -0.72, "PBEsol": -0.79, "RPBE": -0.69}, {"member": "Al", "r²SCAN": -0.6, "PBEsol": -0.67, "RPBE": -0.59}, {"member": "Si", "note": "For Si in place of Ir, with one Ir vacancy, at the interface: in this narrow cell it can travel through its periodic image, by a closed row of displaced atoms or by leaving a part of itself behind, which is no lone defect's route. Such forms, and the hops whose proposed paths do so, were set aside. For Si in place of Ir, with one Ir vacancy, at the interface: the host can rebuild around it into a structure that is 1.17 eV lower in r²SCAN, at the relaxations' settings. That was set aside, so its forms here are only metastable, and a route through rebuilt ones might have a lower top.", "r²SCAN": -0.66, "PBEsol": -0.66, "RPBE": -0.56}, {"member": "P", "r²SCAN": 0.0, "PBEsol": -0.01, "RPBE": -0.06}, {"member": "S", "note": "For S in place of Ir, with one Ir vacancy, at the interface: in this narrow cell it can travel through its periodic image, by a closed row of displaced atoms or by leaving a part of itself behind, which is no lone defect's route. Such forms, and the hops whose proposed paths do so, were set aside. For S as an interstitial, or on a site beside an interstitial Ir atom, at the interface: at its highest point in either direction the two sides have sheared by 0.4 Å, which one defect couldn't do to a wide interface, so that barrier may depend on the cell's width.", "r²SCAN": 0.18, "PBEsol": -0.03, "RPBE": -0.01}, {"member": "Cl", "note": "For Cl in place of Ir, with one Ir vacancy, at the interface: in this narrow cell it can travel through its periodic image, by a closed row of displaced atoms or by leaving a part of itself behind, which is no lone defect's route. Such forms, and the hops whose proposed paths do so, were set aside. For Cl in place of Ir, with one Ir vacancy, at the interface: the host can rebuild around it into a structure that is 1.27 eV lower in r²SCAN, at the relaxations' settings. That was set aside, so its forms here are only metastable, and a route through rebuilt ones might have a lower top.", "r²SCAN": 0.06, "PBEsol": -0.11, "RPBE": 0.0}, {"member": "Ti", "r²SCAN": -0.85, "PBEsol": -0.91, "RPBE": -0.82}, {"member": "Mn", "note": "For Mn in place of Ir, with one Ir vacancy, at the interface: the host can rebuild around it into a structure that is 1.27 eV lower in r²SCAN, at the relaxations' settings. That was set aside, so its forms here are only metastable, and a route through rebuilt ones might have a lower top.", "r²SCAN": -0.82, "PBEsol": -0.73, "RPBE": -0.77}, {"member": "Co", "note": "For Co in place of Ir, with one Ir vacancy, at the interface: the host can rebuild around it into a structure that is 1.27 eV lower in r²SCAN, at the relaxations' settings. That was set aside, so its forms here are only metastable, and a route through rebuilt ones might have a lower top.", "r²SCAN": -0.6, "PBEsol": -0.7, "RPBE": -0.6}, {"member": "Ni", "r²SCAN": -0.75, "PBEsol": -0.75, "RPBE": -0.77}, {"member": "Cu", "r²SCAN": -0.76, "PBEsol": -0.91, "RPBE": -0.77}, {"member": "Zn", "r²SCAN": -0.64, "PBEsol": -0.69, "RPBE": -0.68}, {"member": "Mo", "note": "For Mo in place of Ir, with one Ir vacancy, at the interface: the host can rebuild around it into a structure that is 1.27 eV lower in r²SCAN, at the relaxations' settings. That was set aside, so its forms here are only metastable, and a route through rebuilt ones might have a lower top.", "r²SCAN": -0.47, "PBEsol": -0.49, "RPBE": -0.46}, {"member": "Ru", "note": "For Ru in place of Ir, with one Ir vacancy, at the interface: the host can rebuild around it into a structure that is 1.39 eV lower in r²SCAN, at the relaxations' settings. That was set aside, so its forms here are only metastable, and a route through rebuilt ones might have a lower top. For Ru in place of Ir, with one Ir vacancy, in the perfect crystal: the final single point at its highest point in any direction is magnetic, which lowers it by 0.11 eV in r²SCAN, and it wasn't relaxed in that state.", "r²SCAN": -0.91, "PBEsol": -1.05, "RPBE": -0.97}, {"member": "Sn", "r²SCAN": -0.54, "PBEsol": -0.51, "RPBE": -0.48}, {"member": "Ta", "r²SCAN": -0.53, "PBEsol": -0.52, "RPBE": -0.5}, {"member": "W", "note": "For W in place of Ir, with one Ir vacancy, at the interface: the host can rebuild around it into a structure that is 1.31 eV lower in r²SCAN, at the relaxations' settings. That was set aside, so its forms here are only metastable, and a route through rebuilt ones might have a lower top.", "r²SCAN": -0.66, "PBEsol": -0.66, "RPBE": -0.66}, {"member": "Ir's own atoms", "r²SCAN": -1.33, "PBEsol": -1.39, "RPBE": -1.27}, {"member": "Th", "r²SCAN": -0.33, "PBEsol": -0.43, "RPBE": -0.35}], "agreement": {"margin": 0.05, "PBEsol against r²SCAN": {"on_each_member's_sign": {"agree": 20, "disagree": 1, "too_close_to_tell": 4}, "on_each_pair's_order": {"agree": 266, "disagree": 6, "too_close_to_tell": 28}, "mean_difference": -0.0756, "mean_absolute_difference_as_percent_of_the_mean_size": 17.6, "mean_absolute_difference_in_changes_between_members_as_percent_of_their_mean_size": 21.9}, "RPBE against r²SCAN": {"on_each_member's_sign": {"agree": 20, "disagree": 0, "too_close_to_tell": 5}, "on_each_pair's_order": {"agree": 271, "disagree": 0, "too_close_to_tell": 29}, "mean_difference": -0.0236, "mean_absolute_difference_as_percent_of_the_mean_size": 9.8, "mean_absolute_difference_in_changes_between_members_as_percent_of_their_mean_size": 13.4}}}, {"quantity": "activation energy of that mover's dilute flux in the easiest direction less the perfect crystal's, in eV (with the segregation energy counted)", "methods_and_checks": [{"for": ["H", "B", "C", "N", "O", "F", "Mg", "Al", "Si", "P", "S", "Cl", "Ti", "Ni", "Cu", "Zn", "Mo", "Ru", "Sn", "Ta", "W", "Th"], "about": "r²SCAN forms and saddles in the DFT code, from a learned potential's search, with the other methods as single points on those structures, scaled to their own lattices. They're at 0 K, with one defect in a small periodic cell. Each activation energy counts from the lowest state in its own cell, so an interface that binds the mover can have a higher one than the crystal and still carry more. H, B, C, N and O were made to travel only as interstitials. Guests weren't tried inside the liner or cap. This sort missed its lab check, of activation energies along wires' interfaces. Differences between liners or caps were off by 0.39 eV, or 128% of their measured size. Real liners and caps are often amorphous, and ours are crystals."}, {"for": ["Mn", "Co"], "about": "r²SCAN forms and saddles in the DFT code, from a learned potential's search, with the other methods as single points on those structures, scaled to their own lattices. They're at 0 K, with one defect in a small periodic cell. Each activation energy counts from the lowest state in its own cell, so an interface that binds the mover can have a higher one than the crystal and still carry more. H, B, C, N and O were made to travel only as interstitials. Guests weren't tried inside the liner or cap. This sort missed its lab check, of activation energies along wires' interfaces. Differences between liners or caps were off by 0.39 eV, or 128% of their measured size. Real liners and caps are often amorphous, and ours are crystals."}], "members": [{"member": "H", "r²SCAN": -0.38, "PBEsol": -0.39, "RPBE": -0.33}, {"member": "B", "r²SCAN": -1.04, "PBEsol": -1.13, "RPBE": -1.0}, {"member": "C", "r²SCAN": -1.01, "PBEsol": -1.14, "RPBE": -0.94}, {"member": "N", "r²SCAN": -3.49, "PBEsol": -3.34, "RPBE": -3.2}, {"member": "O", "r²SCAN": -4.58, "PBEsol": -4.52, "RPBE": -4.29}, {"member": "F", "note": "For F in place of Ir, with one Ir vacancy, at the interface: the host can rebuild around it into a structure that is 1.95 eV lower in r²SCAN, at the relaxations' settings. That was set aside, so its forms here are only metastable, and a route through rebuilt ones might have a lower top.", "r²SCAN": -3.43, "PBEsol": -3.84, "RPBE": -3.18}, {"member": "Mg", "r²SCAN": -0.92, "PBEsol": -1.0, "RPBE": -0.89}, {"member": "Al", "r²SCAN": -0.67, "PBEsol": -0.76, "RPBE": -0.67}, {"member": "Si", "note": "For Si in place of Ir, with one Ir vacancy, at the interface: in this narrow cell it can travel through its periodic image, by a closed row of displaced atoms or by leaving a part of itself behind, which is no lone defect's route. Such forms, and the hops whose proposed paths do so, were set aside. For Si in place of Ir, with one Ir vacancy, at the interface: the host can rebuild around it into a structure that is 1.17 eV lower in r²SCAN, at the relaxations' settings. That was set aside, so its forms here are only metastable, and a route through rebuilt ones might have a lower top.", "r²SCAN": -0.82, "PBEsol": -0.82, "RPBE": -0.74}, {"member": "P", "r²SCAN": -1.22, "PBEsol": -1.16, "RPBE": -1.16}, {"member": "S", "note": "For S in place of Ir, with one Ir vacancy, at the interface: in this narrow cell it can travel through its periodic image, by a closed row of displaced atoms or by leaving a part of itself behind, which is no lone defect's route. Such forms, and the hops whose proposed paths do so, were set aside. For S as an interstitial, or on a site beside an interstitial Ir atom, at the interface: at its highest point in either direction the two sides have sheared by 0.4 Å, which one defect couldn't do to a wide interface, so that barrier may depend on the cell's width.", "r²SCAN": -1.35, "PBEsol": -1.31, "RPBE": -1.29}, {"member": "Cl", "note": "For Cl in place of Ir, with one Ir vacancy, at the interface: in this narrow cell it can travel through its periodic image, by a closed row of displaced atoms or by leaving a part of itself behind, which is no lone defect's route. Such forms, and the hops whose proposed paths do so, were set aside. For Cl in place of Ir, with one Ir vacancy, at the interface: the host can rebuild around it into a structure that is 1.27 eV lower in r²SCAN, at the relaxations' settings. That was set aside, so its forms here are only metastable, and a route through rebuilt ones might have a lower top.", "r²SCAN": -1.93, "PBEsol": -2.08, "RPBE": -1.85}, {"member": "Ti", "r²SCAN": -0.72, "PBEsol": -0.8, "RPBE": -0.71}, {"member": "Mn", "note": "For Mn in place of Ir, with one Ir vacancy, at the interface: the host can rebuild around it into a structure that is 1.27 eV lower in r²SCAN, at the relaxations' settings. That was set aside, so its forms here are only metastable, and a route through rebuilt ones might have a lower top.", "r²SCAN": -0.88, "PBEsol": -0.7, "RPBE": -0.77}, {"member": "Co", "note": "For Co in place of Ir, with one Ir vacancy, at the interface: the host can rebuild around it into a structure that is 1.27 eV lower in r²SCAN, at the relaxations' settings. That was set aside, so its forms here are only metastable, and a route through rebuilt ones might have a lower top.", "r²SCAN": -0.7, "PBEsol": -0.84, "RPBE": -0.72}, {"member": "Ni", "r²SCAN": -1.06, "PBEsol": -1.13, "RPBE": -1.05}, {"member": "Cu", "r²SCAN": -1.05, "PBEsol": -1.16, "RPBE": -1.03}, {"member": "Zn", "r²SCAN": -0.89, "PBEsol": -0.94, "RPBE": -0.93}, {"member": "Mo", "note": "For Mo in place of Ir, with one Ir vacancy, at the interface: the host can rebuild around it into a structure that is 1.27 eV lower in r²SCAN, at the relaxations' settings. That was set aside, so its forms here are only metastable, and a route through rebuilt ones might have a lower top.", "r²SCAN": -0.33, "PBEsol": -0.36, "RPBE": -0.33}, {"member": "Ru", "note": "For Ru in place of Ir, with one Ir vacancy, at the interface: the host can rebuild around it into a structure that is 1.39 eV lower in r²SCAN, at the relaxations' settings. That was set aside, so its forms here are only metastable, and a route through rebuilt ones might have a lower top. For Ru in place of Ir, with one Ir vacancy, in the perfect crystal: the final single point at its highest point in any direction is magnetic, which lowers it by 0.11 eV in r²SCAN, and it wasn't relaxed in that state.", "r²SCAN": -0.85, "PBEsol": -1.0, "RPBE": -0.93}, {"member": "Sn", "r²SCAN": -0.95, "PBEsol": -0.94, "RPBE": -0.9}, {"member": "Ta", "r²SCAN": -0.4, "PBEsol": -0.43, "RPBE": -0.39}, {"member": "W", "note": "For W in place of Ir, with one Ir vacancy, at the interface: the host can rebuild around it into a structure that is 1.31 eV lower in r²SCAN, at the relaxations' settings. That was set aside, so its forms here are only metastable, and a route through rebuilt ones might have a lower top.", "r²SCAN": -0.5, "PBEsol": -0.53, "RPBE": -0.52}, {"member": "Th", "r²SCAN": -1.0, "PBEsol": -1.11, "RPBE": -0.98}], "agreement": {"margin": 0.05, "PBEsol against r²SCAN": {"on_each_member's_sign": {"agree": 24, "disagree": 0}, "on_each_pair's_order": {"agree": 238, "disagree": 6, "too_close_to_tell": 32}, "mean_difference": -0.0525, "mean_absolute_difference_as_percent_of_the_mean_size": 7.5, "mean_absolute_difference_in_changes_between_members_as_percent_of_their_mean_size": 12.6}, "RPBE against r²SCAN": {"on_each_member's_sign": {"agree": 24, "disagree": 0}, "on_each_pair's_order": {"agree": 240, "disagree": 0, "too_close_to_tell": 36}, "mean_difference": 0.0571, "mean_absolute_difference_as_percent_of_the_mean_size": 5.6, "mean_absolute_difference_in_changes_between_members_as_percent_of_their_mean_size": 9.9}}}]}